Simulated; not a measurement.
{"formula": "Y2VB6", "space_group": "P6/mmm", "property": "magnetic ground state among collinear orders", "method": {"name": "r²SCAN", "program": "dft", "known_error": "On metals of V to Ni other than oxides and halides in our tests, it told rightly whether a magnet has a net moment or is an antiferromagnet in 82 of 96, made strong magnets' net moments 14% too large on average, and gave moments to 13 of 22 that have no magnetic order. Its competing phases and elements may have used any of our builds. Put on one zero, their energies agreed within 0.13 meV per atom in nine of ten, but about one magnetic run in fifty ended in another state."}, "notes": ["The moments are spins alone, and a site's is that within a sphere whose radius is about 0.4 of its atom's shortest bond.", "Plain r²SCAN's moments in the antiferromagnetic metals that we tested were about right where the measured ones are large, but 1 to 2 μB too high where those are about 2 μB or less. Plain r²SCAN also gives moments, small or large, to many metals that have no magnetic order."], "caution": "Some of these results are doubtful; see the notes after them.", "values": {"magnetic_order": "antiferromagnetic", "kind_of_order_is_decided_in_this_method": true, "net_moment_μB_per_formula_unit": 0.0, "site_moments_μB": {"V": [1.04, -1.04]}, "list_of_orders": [{"order": "the ground state's order (spins opposed in all of the V–V pairs at 3.64 Å and none at 5.53 Å)", "energy_meV_per_magnetic_atom": -30}, {"order": "spins opposed in half of the V–V pairs at 3.64 Å and none at 5.53 Å", "energy_meV_per_magnetic_atom": -3.2}, {"order": "parallel spins", "energy_meV_per_magnetic_atom": 0}, {"order": "spins opposed in all of the V–V pairs at 3.64 Å and 2/3 at 5.53 Å", "energy_meV_per_magnetic_atom": 2.1}]}, "structure": {"cell": {"a": 5.533, "c": 3.626}, "sites": [["Y", "2c", "1/3", "2/3", 0], ["V", "1a", 0, 0, 0], ["B", "6k", 0.3156, 0, 0.5]], "relaxed_in": "r²SCAN", "starting_structure": "a guess, made by putting other elements into a known structure and scaling its cell"}, "ground_state": {"method": "r²SCAN", "program": "dft", "energy_above_hull_meV_per_atom": 105}, "notes_on_the_results": {"notes": ["By their coarse meshes of k-points, the list's energies can be several meV off.", "Spins are opposed in all of the V–V pairs at 3.63 Å. The spins form alternating (001) layers, 3.6 Å apart.", "This is the lowest state found from seven collinear starts. The list's distances and energies, per V, are from rougher runs with fewer k-points, on the structure relaxed from parallel spins. With the two compared states relaxed and with the full k-points, this state lies 37 meV per V below parallel spins. The list leaves out further states, from +20 up."]}}